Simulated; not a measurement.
{"title": "In (adatom) + Ga (top layer) → In (top layer) + Ga (adatom), on GaSb(110)", "sort": "incorporation of an adatom", "process": "epitaxy on GaSb from the vapour, or its doping, pretreatment or contamination", "equation": "In (adatom) + Ga (top layer) → In (top layer) + Ga (adatom)", "surface": "GaSb(110): unreconstructed, and the face of cleavage rather than the usual one of growth. It is clean.", "series": [{"series": "incorporation of an adatom, as the crystal changes (dopant: In; its sublattice: cation sites; face: (110); cover: none)", "what_changes": "the crystal", "here": "GaSb"}, {"series": "incorporation of an adatom, as the dopant changes (its sublattice: cation sites; crystal: GaSb; face: (110); cover: none)", "what_changes": "the dopant", "here": "In"}], "method": {"slab": "The slab has 5 atomic layers, and was built at the bulk's r²SCAN+rVV10 lattice constants. Its lowest layer is held, as is the underside's ending of H. The top's reconstruction and cover were chosen, and weren't tested against others. For this record DFT relaxed all but the 24 held atoms of the slab's 73 (Ga₃₀InSb₃₀H₁₂), in a periodic cell of 12.95 by 12.21 Å at 90° (1.58 nm²) that is 25 Å high.", "dft": "Plane-wave PAW DFT in our DFT code, with a cutoff of 510 eV (around which the plane waves fade out), a 2×2 mesh of k-points shifted from Γ by 0.5 and 0.5 of a step, Gaussian smearing of 0.02 eV and a dipole correction. Structures were converged on r²SCAN+rVV10's own forces, to 0.03 eV/Å unless a doubt says otherwise, by our optimiser, in which a learned potential only chooses the next point. Each energy is then a single point with a search for lower electronic states, magnetic ones included. The values in HSE06-D3(BJ), rev-vdW-DF2 and RPBE are such single points on r²SCAN+rVV10's structures, and not those methods' own minima or saddles. RPBE has no dispersion term, so can put a state that dispersion binds, as it does a large adsorbed molecule, far too high.", "search": "Where a state's sites or forms were searched, that was done with the potential PET-MAD (PET-MAD-S 1.6, learned from r²SCAN without spin), with D3(BJ) added. DFT relaxed the lowest few, and its lowest is given, passing over any that were seen to have split or swapped atoms. A lower form may exist."}, "known_errors": ["This sort of energy hasn't been checked against measurements.", "On our structures, mostly of non-metals, VASP's single points repeated 133 of r²SCAN+rVV10's barriers to 0.008 eV on average (1% of their mean size), and 159 reaction energies to 0.012 eV (1%). A finer k-mesh moved such values by under 0.01 eV on average (under 1%), and by 0.17 eV at most.", "Energies are electronic ones, extrapolated to no smearing, with no zero-point, thermal or entropy terms and no spin–orbit coupling. They hold for this slab and coverage, and the slab's size wasn't varied for this case."], "doubts": ["Some of these results are doubtful; see the notes after them."], "values": [{"quantity": "incorporation energy", "definition": "The change in energy as an adatom of In and one Ga atom of the top layer swap roles, which is negative where that is favoured. Each adatom is in the lowest place that was found near the site, other than those in which it enters the lattice, which can be lower. No path between the two was calculated.", "eV": {"r²SCAN+rVV10": 0.3, "HSE06-D3(BJ)": 0.3, "rev-vdW-DF2": 0.28, "RPBE": 0.36}, "agreement": "The slab's 3 methods with dispersion agree on the sign, and span 0.02 eV, or 7% of r²SCAN+rVV10's value. RPBE, without dispersion, has the same sign as r²SCAN+rVV10."}], "notes": ["HSE06-D3(BJ)'s values are less sure, since the program warned of the state “In as an adatom” (dispersion reference change)."], "states": {"about": "All of these are r²SCAN+rVV10's, unless a key names another method. An atom's number is its place in the cell, and a bonded neighbour is any atom within about 1.3 times the sum of the covalent radii, which at a saddle can be a mere contact. Atoms' moments are Hirshfeld's. A slab's gap and edges are those of the whole thin slab at its k-points, surface states and underside included, so they aren't the material's own. Those points omit Γ, so they can overstate even the slab's gap, and serve only to compare states. The dipole is the whole cell's, and is positive where its positive end is on top.", "each": [{"state": "In as an adatom", "formula": "Ga₃₀InSb₃₀H₁₂", "forms_relaxed_by_dft": 3, "bonded_neighbours_Å": {"In73": "Ga9 2.83, Sb12 3.28, Sb11 3.28", "Ga8": "Sb5 2.61, Sb20 2.62, Sb4 2.63"}, "bader_charges_e": {"In73": 0.37, "Ga8": 0.33}, "moments_muB": {"cell": 1.0, "In73": 0.34, "Ga9": 0.22}, "gap_eV": {"r²SCAN+rVV10": 0.61, "HSE06-D3(BJ)": 0.78}, "band_edges_from_the_vacuum_eV": {"r²SCAN+rVV10": {"highest_filled": -4.32, "lowest_empty": -3.71}, "HSE06-D3(BJ)": {"highest_filled": -4.34, "lowest_empty": -3.56}}, "dipole_e_Å": 0.18, "positions_Å": "Sb4 2.16 4.27 16.28; Sb5 6.51 4.33 16.33; Ga8 4.33 5.55 15.57; Ga9 8.63 5.90 15.94; Sb11 6.51 10.38 16.21; Sb12 10.75 10.38 16.20; Sb20 4.33 7.55 13.87; In73 8.63 8.25 17.52"}, {"state": "In in the top layer, and the Ga atom that it displaced as an adatom nearby", "formula": "Ga₃₀InSb₃₀H₁₂", "forms_relaxed_by_dft": 7, "bonded_neighbours_Å": {"Ga73": "Ga9 2.57, Sb12 3.02, Sb11 3.03, Sb21 3.15", "In8": "Sb5 2.77, Sb4 2.78, Sb20 2.79"}, "bader_charges_e": {"Ga73": 0.27, "In8": 0.47}, "moments_muB": {"cell": 1.0, "Ga73": 0.19, "Ga9": 0.16}, "gap_eV": {"r²SCAN+rVV10": 0.41, "HSE06-D3(BJ)": 0.56}, "band_edges_from_the_vacuum_eV": {"r²SCAN+rVV10": {"highest_filled": -4.27, "lowest_empty": -3.86}, "HSE06-D3(BJ)": {"highest_filled": -4.27, "lowest_empty": -3.71}}, "dipole_e_Å": 0.15, "positions_Å": "Sb4 2.01 4.15 16.36; Sb5 6.64 4.19 16.40; In8 4.32 5.53 15.69; Ga9 8.65 5.84 15.95; Sb11 6.53 10.34 16.23; Sb12 10.74 10.33 16.23; Sb20 4.32 7.60 13.82; Sb21 8.62 7.48 13.80; Ga73 8.64 8.25 16.85"}]}, "notes_on_the_results": {"doubts": ["As DFT relaxed the state “In as an adatom”, Sb21–In73 parted."]}, "run_times": ["relaxations with the learned potential PET-MAD and D3(BJ), 2 runs (73 atoms): 50 to 65 s each on 8 vCPUs (AMD EPYC).", "r²SCAN+rVV10 relaxation in our DFT code, with the learned potential PET-MAD choosing the steps, 10 runs (73 atoms): 306 to 1,073 s each on 16 vCPUs (AMD EPYC, Intel Xeon).", "r²SCAN+rVV10 single point in our DFT code, with a search for lower electronic states, 10 runs (73 atoms): 166 to 897 s each on 16 vCPUs (AMD EPYC, Intel Xeon).", "rev-vdW-DF2 single point in our DFT code, with a search for lower electronic states, 2 runs (73 atoms): 330 to 336 s each on 16 vCPUs (Intel Xeon).", "RPBE single point in our DFT code, with a search for lower electronic states, 2 runs (73 atoms): 152 to 272 s each on 16 vCPUs (Intel Xeon).", "HSE06-D3(BJ) single point in our DFT code, with a search for lower electronic states (73 atoms): 24 s on one H100.", "HSE06-D3(BJ) single point in our DFT code, with a search for lower electronic states (73 atoms): 405 s on 32 vCPUs (AMD EPYC)."]}